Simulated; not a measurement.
{"title": "Be (adatom) + In (top layer) → Be (top layer) + In (adatom), on InN(10-10)", "sort": "incorporation of an adatom", "process": "epitaxy on InN from the vapour, or its doping, pretreatment or contamination", "equation": "Be (adatom) + In (top layer) → Be (top layer) + In (adatom)", "surface": "InN(10-10): the unreconstructed m-plane. It is clean.", "series": [{"series": "incorporation of an adatom, as the dopant changes (its sublattice: cation sites; crystal: InN; face: (10-10); cover: none)", "what_changes": "the dopant", "here": "Be"}, {"series": "incorporation of an adatom, as the crystal changes (dopant: Be; its sublattice: cation sites; face: (10-10); cover: none)", "what_changes": "the crystal", "here": "InN"}, {"series": "incorporation of an adatom, as the face changes (dopant: Be; its sublattice: cation sites; crystal: InN; cover: none)", "what_changes": "the face", "here": "(10-10)"}], "method": {"slab": "The slab has 6 atomic layers, and was built at the bulk's r²SCAN+rVV10 lattice constants. Its lowest two layers are held, as is the underside's ending of H. The top's reconstruction and cover were chosen, and weren't tested against others. For this record DFT relaxed all but the 48 held atoms of the slab's 113 (BeIn₄₈N₄₈H₁₆), in a periodic cell of 14.15 by 11.41 Å at 90° (1.61 nm²) that is 22.5 Å high.", "dft": "Plane-wave PAW DFT in our DFT code, with a cutoff of 510 eV (around which the plane waves fade out), a 2×2 mesh of k-points shifted from Γ by 0.5 and 0.5 of a step, Gaussian smearing of 0.02 eV and a dipole correction. Structures were converged on r²SCAN+rVV10's own forces, to 0.03 eV/Å unless a doubt says otherwise, by our optimiser, in which a learned potential only chooses the next point. Each energy is then a single point with a search for lower electronic states, magnetic ones included. The values in HSE06-D3(BJ), rev-vdW-DF2, RPBE and ωB97M-V are such single points on r²SCAN+rVV10's structures, and not those methods' own minima or saddles. RPBE has no dispersion term, so can put a state that dispersion binds, as it does a large adsorbed molecule, far too high.", "search": "Where a state's sites or forms were searched, that was done with the potential PET-MAD (PET-MAD-S 1.6, learned from r²SCAN without spin), with D3(BJ) added. DFT relaxed the lowest few, and its lowest is given, passing over any that were seen to have split or swapped atoms. A lower form may exist."}, "known_errors": ["This sort of energy hasn't been checked against measurements.", "On our structures, mostly of non-metals, VASP's single points repeated 133 of r²SCAN+rVV10's barriers to 0.008 eV on average (1% of their mean size), and 159 reaction energies to 0.012 eV (1%). A finer k-mesh moved such values by under 0.01 eV on average (under 1%), and by 0.17 eV at most.", "Energies are electronic ones, extrapolated to no smearing, with no zero-point, thermal or entropy terms and no spin–orbit coupling. They hold for this slab and coverage, and the slab's size wasn't varied for this case."], "doubts": ["Some of these results are doubtful; see the notes after them."], "values": [{"quantity": "incorporation energy", "definition": "The change in energy as an adatom of Be and one In atom of the top layer swap roles, which is negative where that is favoured. Each adatom is in the lowest place that was found near the site, other than those in which it enters the lattice, which can be lower. No path between the two was calculated.", "eV": {"r²SCAN+rVV10": -1.5, "HSE06-D3(BJ)": -1.79, "rev-vdW-DF2": -1.58, "RPBE": -1.77}, "agreement": "The slab's 3 methods with dispersion agree on the sign, and span 0.29 eV, or 19% of r²SCAN+rVV10's value. RPBE, without dispersion, has the same sign as r²SCAN+rVV10."}], "notes": ["HSE06-D3(BJ)'s values are less sure, since the program warned of the state “Be as an adatom” (gap may close)."], "states": {"about": "All of these are r²SCAN+rVV10's, unless a key names another method. An atom's number is its place in the cell, and a bonded neighbour is any atom within about 1.3 times the sum of the covalent radii, which at a saddle can be a mere contact. A slab's gap and edges are those of the whole thin slab at its k-points, surface states and underside included, so they aren't the material's own. Those points omit Γ, so they can overstate even the slab's gap, and serve only to compare states. The dipole is the whole cell's, and is positive where its positive end is on top.", "each": [{"state": "Be as an adatom", "formula": "BeIn₄₈N₄₈H₁₆", "forms_relaxed_by_dft": 5, "bonded_neighbours_Å": {"Be113": "N6 1.59, N7 1.59", "In2": "N22 2.11, N23 2.11, N6 2.17"}, "bader_charges_e": {"Be113": 1.65, "In2": 1.31}, "gap_eV": {"r²SCAN+rVV10": 0.6, "HSE06-D3(BJ)": 0.72}, "band_edges_from_the_vacuum_eV": {"r²SCAN+rVV10": {"highest_filled": -4.24, "lowest_empty": -3.65}, "HSE06-D3(BJ)": {"highest_filled": -4.11, "lowest_empty": -3.39}}, "dipole_e_Å": 0.8, "positions_Å": "In2 5.34 2.85 14.69; N6 5.61 4.99 14.98; N7 8.54 4.99 14.98; N22 3.56 2.16 13.82; N23 7.08 2.12 13.73; Be113 7.08 4.92 15.60"}, {"state": "Be in the top layer, and the In atom that it displaced as an adatom nearby", "formula": "BeIn₄₈N₄₈H₁₆", "forms_relaxed_by_dft": 6, "bonded_neighbours_Å": {"In113": "N6 2.14, In27 3.46, In26 3.49", "Be2": "N6 1.68, N23 1.72, N22 1.72"}, "bader_charges_e": {"In113": 0.61, "Be2": 1.72}, "gap_eV": {"r²SCAN+rVV10": 1.2, "HSE06-D3(BJ)": 1.82}, "band_edges_from_the_vacuum_eV": {"r²SCAN+rVV10": {"highest_filled": -5.27, "lowest_empty": -4.07}, "HSE06-D3(BJ)": {"highest_filled": -5.59, "lowest_empty": -3.77}}, "dipole_e_Å": 0.65, "positions_Å": "Be2 5.31 2.96 14.17; N6 5.31 4.59 14.61; N22 3.80 2.22 13.80; N23 6.81 2.22 13.80; In26 3.56 5.59 13.81; In27 7.06 5.59 13.80; In113 5.34 4.91 16.73"}]}, "notes_on_the_results": {"doubts": ["In at least one state a carrier lies partly on the slab's held underside, so the energies may differ from a thick crystal's."]}, "run_times": ["relaxations with the learned potential PET-MAD and D3(BJ), 2 runs (113 atoms): 146 to 164 s each on 8 vCPUs (AMD EPYC).", "r²SCAN+rVV10 relaxation in our DFT code, with the learned potential PET-MAD choosing the steps, 11 runs (113 atoms): 75 to 181 s each on 16 vCPUs (AMD EPYC).", "r²SCAN+rVV10 single point in our DFT code, with a search for lower electronic states, 11 runs (113 atoms): 183 to 333 s each on 16 vCPUs (AMD EPYC, Intel Xeon).", "rev-vdW-DF2 single point in our DFT code, with a search for lower electronic states, 2 runs (113 atoms): 185 to 195 s each on 16 vCPUs (AMD EPYC).", "RPBE single point in our DFT code, with a search for lower electronic states, 2 runs (113 atoms): 116 to 187 s each on 16 vCPUs (AMD EPYC).", "HSE06-D3(BJ) single point in our DFT code, with a search for lower electronic states, 2 runs (113 atoms): 23 to 24 s each on one H200.", "ωB97M-V single point in our DFT code, with a search for lower electronic states (113 atoms): 59 s on one H200."]}